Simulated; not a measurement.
{"reaction": "SnHCl + SiH4 → SnH2 + SiH3Cl", "what": "Exchange of ligands in the gas: Cl on Sn changes places with H on the Si of SiH4.", "about": "One reaction of two uncharged molecules in the gas. The first is a precursor for atomic layer or chemical vapour deposition, a fragment of one or the product of its earlier exchanges, and the other a co-reactant, etchant, by-product or radical that it may meet. Such reactions run where doses overlap, and are only analogues of those on a surface. The reaction was listed by rule, so the same pair may react faster in another way, and its molecules may never have been made. Each is taken as a monomer, though some, such as BH3 and many of Al's, dimerise. Formulas show which atoms are joined, and no multiple bonds.", "method": {"program": "PySCF 2.15.1, in Gaussian basis sets with density fitting. Elements beyond Kr have scalar-relativistic core potentials, and lighter ones no relativity.", "search": "The learned potential OrbMol-v2 searched each molecule's shapes, conformers and spins. It sought the path from random guesses with the bonds half made, and by drawing the free molecules together, and followed each saddle down on both sides. Isomers of one complex are taken to interconvert freely.", "structures": "The lowest few forms of each molecule and the lowest path's saddles were relaxed in ωB97X-D3(BJ), in def2-TZVP with def2-SVP on C and H. So were that path's intermediates, and the reactants' complex and the deepest one where the potential binds them by over 34 kJ/mol, in one whole spin. That functional also gave the harmonic vibrations (by finite differences), the dipoles, the Mayer bond orders and the Hirshfeld charges, whose free atoms are spherical, spin-restricted Hartree–Fock ones.", "energies": "Single points on those structures in def2-TZVPD, with no counterpoise correction. ωB97M-V is the main method, and each molecule has the spin that is lowest in it. Open shells are unrestricted, and so is a singlet saddle, pair's complex or molecule with a partly filled d shell, where ωB97X-D3(BJ) finds that lower. Those states were tested for stability only in that functional, from which the others start. The d⁰ molecules of Cr, Ru and Os were tested too, unless a doubt says otherwise, but are taken as open shells only where all four functionals prefer that by 8 kJ/mol or more, since exact exchange favours it. Other singlet molecules are restricted and untested. r²SCAN has no exact exchange, and usually puts barriers too low. Spin–orbit coupling is left out, but for the levels of free O, OH and halogen atoms, which are from separate first-order PBE0 runs in our DFT code.", "CCSD(T)": "On restricted Hartree–Fock orbitals with a frozen core, in def2-TZVPP, plus MP2's change on going to def2-QZVPP. It isn't extrapolated to a complete basis. Transition metals' outer s and p shells, and the d shells of Ga to Br and In to I, are correlated in these valence bases with no counterpoise correction, which overbinds their saddles and complexes (by up to 26 kJ/mol, or 39%, in a few tests in MP2).", "thermal_terms": "Ideal gases at 1 bar, of rigid rotors with unscaled harmonic vibrations, each in one conformer. The entropy of modes under about 100 cm⁻¹ is damped by Grimme's formula. All the methods share these terms.", "rates": "Transition-state theory from the free reactants over each saddle, with Eckart's tunnelling. That is in series with their meeting, as hard spheres 5 Å across, and with the products' parting, by detailed balance with such a meeting (or for a single product, with its falling apart at kT/h). They're forward rates, in the limit of high pressure, with any complex in a steady state. An error of 10 kJ/mol changes one eightfold at 300 °C. The shared entropies' error can be tenfold too, and isn't in the spread."}, "known_errors": ["Against measurements on small molecules, ωB97M-V missed three of our five marks. Its reaction enthalpies are off by 7 kJ/mol on average (8%) in 27 cases with no transition metal, which passed, and by 20 (24%) in 14 with one, which missed. Its 16 rates of abstraction are off threefold on average, which passed. Its 12 other rates are off twentyfold, and their changes between like cases by 106%, which missed. The worst are its only two of transition metals: Ti(NMe2)4 with NH3 is ten million times too slow, for no known reason, and Fe(CO)4 with H2, which changes spin, 20,000 times too fast. Its 20 activation energies are off by 7 kJ/mol (42%), which missed. In that order CCSD(T), which lacks that Ti case, is off by 6%, 16%, elevenfold, eightfold and 21%. Four more cases have no calculated rate. Nearly all the rates are of silanes and germanes, and none is of Mo, W, Ru, Rh or Ir, nor of an exchange between centres, a silylation, an addition to an oxo or a transfer of O.", "In 47 random cases with a rate, most of them small, a separate search from other random starts gave one over ten times higher in 1 (2%), by 300,000 times, and over ten times lower in 2.", "DFT refines only the potential's lowest saddle for a stage, unless that fails. "], "molecules": {"SnHCl": {"spin": "singlet", "reacting_bonds": ["Sn–Cl 2.36 Å, order 0.99"], "charges_e": ["Sn +0.39"], "dipole_D": 2.78, "symmetry_number": 1}, "SiH4": {"spin": "singlet", "reacting_bonds": ["Si–H 1.48 Å, order 0.96"], "charges_e": ["Si +0.29"], "dipole_D": 0.0, "symmetry_number": 12}, "SnH2": {"spin": "singlet", "reacting_bonds": ["Sn–H 1.76 Å, order 0.97"], "charges_e": ["Sn +0.28"], "dipole_D": 0.59, "symmetry_number": 2}, "SiH3Cl": {"spin": "singlet", "reacting_bonds": ["Si–Cl 2.05 Å, order 1.13"], "charges_e": ["Si +0.34"], "dipole_D": 1.34, "symmetry_number": 3}}, "reaction_enthalpy_at_298_K_kJ_mol": {"ωB97M-V": 46.7, "PW6B95-D3(BJ)": 53.4, "PBE0-D3(BJ)": 50.1, "r²SCAN-D4": 53.2, "CCSD(T)": 49.5, "range": "6.7 kJ/mol, 13% of their mean size", "signs": "agree"}, "of_which_zero_point_kJ_mol": -3.4, "reaction_entropy_at_298_K_J_mol_K": 2.0, "ωB97M-V_reaction_free_energy_at_1_bar_kJ_mol": {"100 °C": 45.9, "200 °C": 45.7, "300 °C": 45.4, "400 °C": 45.1}, "paths": [{"whole_spin": "singlet", "tries": 216, "path": "The lowest found. A lower one may exist.", "stages": [{"saddle_between": "the reactants' complex and the products' complex, by descents in DFT", "imaginary_mode_cm-1": "343i", "enthalpy_over_the_free_reactants_at_298_K_kJ_mol": {"ωB97M-V": 67.2, "PW6B95-D3(BJ)": 60.0, "PBE0-D3(BJ)": 53.4, "r²SCAN-D4": 53.2, "CCSD(T)": 69.0, "range": "15.8 kJ/mol, 26% of their mean size", "signs": "agree"}, "of_which_zero_point_kJ_mol": 6.9, "entropy_at_298_K_J_mol_K": -141.2, "parting": ["Sn–Cl 2.57 Å, order 0.51", "Si–H 1.71 Å, order 0.47"], "forming": ["Sn–H 1.87 Å, order 0.46", "Si–Cl 2.34 Å, order 0.64"], "other_bonds_between_the_two": ["Sn–Si 3.19 Å, order 0.20"], "charge_on_the_first_reactants_atoms_e": 0.04, "structure_Å": "Sn 0.00 0.00 0.00; Cl 1.60 0.24 -2.00; H -0.96 -1.15 -0.93; Si 2.39 -1.79 -1.13; H 3.48 -1.59 -2.12; H 1.34 -1.30 0.13; H 3.16 -2.29 0.05; H 1.44 -2.80 -1.65"}]}], "rates": {"°C": [100, 200, 300, 400], "log10_rate_constant_cm3_per_molecule_and_s": {"ωB97M-V": [-23.2, -21.0, -19.5, -18.5], "PW6B95-D3(BJ)": [-22.1, -20.2, -18.9, -17.9], "PBE0-D3(BJ)": [-21.2, -19.5, -18.3, -17.4], "r²SCAN-D4": [-21.2, -19.4, -18.3, -17.4], "CCSD(T)": [-23.4, -21.2, -19.7, -18.6], "range": [2.2, 1.8, 1.4, 1.2]}, "ωB97M-V_log10_chance_per_collision": [-13.8, -11.7, -10.2, -9.2], "ωB97M-V_limited_at_300_°C_by": "a saddle", "ωB97M-V_tunnelling_factor_at_the_highest_saddle": [1.1, 1.1, 1.0, 1.0]}, "run_times": ["search over shapes, conformers and spins, with the learned potential OrbMol-v2, 4 runs (3 to 5 atoms): 9 to 13 s each on 4 vCPUs (AMD EPYC, Intel Xeon).", "ωB97X-D3(BJ) relaxations and vibrations, and single points in four functionals, in PySCF, 4 runs (3 to 5 atoms): 24 to 37 s each on 4 vCPUs (AMD EPYC, Intel Xeon).", "search for a reaction's path, with the learned potential OrbMol-v2, 2 runs (8 atoms): 104 to 256 s each on 16 vCPUs (AMD EPYC).", "ωB97X-D3(BJ) saddle search and vibrations, and single points in four functionals, in PySCF (8 atoms): 777 s on 4 vCPUs (Intel Xeon).", "CCSD(T) in a triple-zeta basis, and MP2 in that and a quadruple-zeta one, in PySCF (8 atoms): 148 s on 8 vCPUs (AMD EPYC).", "CCSD(T) in a triple-zeta basis, and MP2 in that and a quadruple-zeta one, in PySCF, 4 runs (3 to 5 atoms): 24 to 46 s each on 4 vCPUs (AMD EPYC, Intel Xeon)."]}